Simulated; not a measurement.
{"material": "R-3m Sb(0001) on Pbcm TlF(100)", "family": "metals on semiconductors and insulators", "design": {"substrate": "TlF", "film": "Sb", "fit": 1}, "method": "One abrupt interface between two stoichiometric slabs in vacuum, at 0 K, with the film strained to the substrate. Each crystal was relaxed beforehand in r²SCAN+rVV10 in VASP. The learned potential PET-MAD ranked its faces and endings, and with D3 chose the arrangement, and but for a ferromagnet set the film's thinning and inner displacements and each slab's far face, which DFT holds as they are. r²SCAN+rVV10 in our DFT code (PAW, 480 eV, dipole correction) relaxed up to 6 Å on each side of the interface, and the same atoms of each slab alone, for up to three pairs of endings. The values are those of the pair with the highest work of separation less what its two cuts cost in the potential. Band edges are those of the unstrained bulk crystals in HSE06, plus any spin–orbit shift from r²SCAN in VASP, lined up by the atoms' potentials in each slab's middle, and followed to the interface along any field there.", "check_against_measurements": {"summary": "The barriers were compared with published measurements on 249 pairs, whatever face was measured and with a pair's two barriers related by its measured gap, and were 0.45 eV off for electrons and 0.53 for holes (root mean square), with the largest misses on wide gaps. Their differences between two substrates under one metal beat predicting none, though for electrons only narrowly without the gaps of over 5 eV, but those between two metals on one substrate didn't: they were 0.44 eV off against 0.38, though 70% of those measured at 0.2 eV or more had the right sign. The works were compared with those of 62 pairs, mostly from liquid drops on ceramics or glass and then raised by 28% (the median by which the solid metals' calculated surface energies exceed their liquids' measured surface tensions), and were 0.76 J/m² too high on average, most of all on nitrides, SiC and diamond, and their differences were worse than predicting none (1.04 against 0.54 J/m²). The dipole is unchecked. Where two metals' barriers were calculated to differ by 0.65 eV or more, the measured difference was typically a third of that, so a ranking of metals is the calculation's, and may not hold in real contacts. The 25 electron barriers that were calculated at 0.6 eV or less, with 1.5 eV or more for holes, were 0.5 eV too low on average. About a fifth of the library was added after this comparison: most of its magnets, ordered alloys and semimetals, every crystal of over 24 atoms, and those with Pr, Nd or a noble gas. Eleven electron barriers with those metals, seven of them Cr's, were then 0.77 eV off, or 0.43 without Cr on BN, which was 2.2 eV too low. Three more were stopped unfinished.", "properties": {"electron barrier": {"bar": "missed, with an error in a change of substrate of 0.63 eV, against a bar of 0.40 and 1.31 for predicting no change", "least_change_taken_as_resolved": "0.65 eV"}, "hole barrier": {"bar": "missed, with an error in a change of substrate of 0.80 eV, against a bar of 0.40 and 1.71 for predicting no change", "least_change_taken_as_resolved": "0.8 eV"}}, "failed": {"a barrier's change between two metals on one substrate": "an error of 0.44 eV, against a bar of 0.40 and 0.38 for predicting no change", "work of separation": "an error in a change of 1.04 J/m², against a bar of 0.45 and 0.54 for predicting no change"}}, "known_limit": "Against measurements of liquid metals on crystals with a gap, this method's works of separation did worse than predicting no change. They are those of ideal, clean faces, and can be many times the measured ones, above all on diamond, SiC and nitrides.", "warnings": ["Nothing tests whether the two crystals would react, or whether this interface could be grown. Other faces, endings or oxygen contents can give very different values."], "substrate": {"formula": "TlF", "space_group": "Pbcm", "lattice_lengths_A": [6.046, 5.356, 5.044], "face": "(100)", "cells_in_the_ending": 1, "outer_planes_before_relaxing": "Tl₂, F₂ at 0.8 Å, F₂ at 2.4 Å", "hse06_gap_eV": 3.49, "spin_orbit_coupling_included": true, "bare_ionisation_energy_eV": 6.1, "bare_electron_affinity_eV": 2.6}, "film": {"formula": "Sb", "space_group": "R-3m", "lattice_lengths_A": [4.33, 4.33, 11.337], "face": "(0001)", "cells_in_the_ending": 1, "outer_planes_before_relaxing": "Sb, Sb at 1.5 Å", "bare_work_function_eV": 4.38}, "fit": "5 cells of Sb(0001) on 3 of TlF(100), with [10-10] along [01-1], in 81.0 Å² and 112 atoms; the film is strained by +3.5% and −3.6% in the plane and +0.0% along its normal", "values": {"electron_barrier_eV": 1.55, "hole_barrier_eV": 1.94, "work_of_separation_J_per_m2": 0.3, "shortest_distance_across_A": 3.69, "interface_dipole_eV": 0.23}, "standard_errors": {}, "definitions": {"electron_barrier_eV": "The substrate's conduction edge less the Fermi level.", "hole_barrier_eV": "The Fermi level less the substrate's valence edge.", "work_of_separation_J_per_m2": "The energy to part the interface into two relaxed slabs, with the film still strained.", "shortest_distance_across_A": "The shortest distance between an atom of the substrate and one of the film.", "interface_dipole_eV": "How far joining raises the film's levels against the substrate's, from where a common vacuum level puts them."}, "search": ["the learned potential PET-MAD, with D3's dispersion, relaxed 32 placings, and has a work of separation of 0.29 J/m² for this one", "TlF ends, before relaxing and in one cell of its face, in Tl₂, F₂ at 0.8 Å, F₂ at 2.4 Å", "Sb ends, before relaxing and in one cell of its face, in Sb, Sb at 1.5 Å"], "other_endings": [], "bonding": "shortest distance across 3.69 Å (Sb–Tl, the film's atom first); contacts within 1.17 times their covalent radii and 0.7 Å of both atoms' shortest: none", "structure": {"cell_A": [[5.044, 5.356, 0.0], [-10.088, 5.356, 0.0], [0.0, 0.0, 44.8]], "symbols": "Tl Tl F F F F Tl Tl Tl Tl F F F F Tl Tl Tl Tl F F F F Tl Tl Tl Tl F F F F Tl Tl Tl Tl F F F F Tl Tl Tl Tl F F F F Tl Tl Tl Tl F F F F Tl Tl Tl Tl F F F F Tl Tl Tl Tl F F F F Tl Tl Sb Sb Sb Sb Sb Sb Sb Sb Sb Sb Sb Sb Sb Sb Sb Sb Sb Sb Sb Sb Sb Sb Sb Sb Sb Sb Sb Sb Sb Sb Sb Sb Sb Sb Sb Sb Sb Sb Sb Sb", "substrate_atoms": 72, "positions_from_the_learned_potential_A": [[-3.78, 7.98, 6.67], [-1.26, 5.42, 6.67], [-8.82, 5.04, 7.43], [-1.26, 8.37, 7.43], [-1.26, 5.69, 9.09], [-3.79, 7.7, 9.1], [-1.26, 8.1, 9.85], [-8.83, 5.29, 9.85], [-3.78, 7.96, 12.77], [-1.26, 5.43, 12.77], [-8.83, 5.02, 13.52], [-1.26, 8.37, 13.52], [-1.26, 5.69, 15.19], [-3.78, 7.7, 15.19], [-1.26, 8.1, 15.94], [-8.83, 5.29, 15.94], [-3.79, 7.94, 18.85], [-1.25, 5.44, 18.89], [-8.82, 5.0, 19.55], [-1.26, 8.38, 19.54], [-1.25, 5.66, 21.31], [-3.78, 7.69, 21.25], [-1.26, 8.13, 22.0], [-8.83, 5.25, 22.0], [1.26, 2.63, 6.67], [-6.3, 5.42, 6.67], [1.27, 5.04, 7.43], [-6.3, 8.37, 7.43], [-6.31, 5.69, 9.09], [1.26, 2.35, 9.1], [-6.31, 8.1, 9.85], [1.26, 5.29, 9.85], [1.26, 2.61, 12.77], [-6.3, 5.43, 12.77], [1.26, 5.02, 13.52], [-6.3, 8.37, 13.52], [-6.3, 5.69, 15.19], [1.26, 2.34, 15.19], [-6.3, 8.1, 15.94], [1.26, 5.29, 15.94], [1.25, 2.59, 18.89], [-6.3, 5.42, 18.84], [1.27, 5.0, 19.56], [-6.31, 8.38, 19.57], [-6.31, 5.69, 21.24], [1.25, 2.36, 21.31], [-6.3, 8.09, 22.02], [1.29, 5.3, 22.01], [-3.78, 2.63, 6.67], [3.78, 5.42, 6.67], [-3.78, 5.04, 7.43], [-1.26, 3.02, 7.43], [3.78, 5.69, 9.09], [-3.79, 2.35, 9.1], [-1.26, 2.74, 9.85], [-3.78, 5.29, 9.85], [-3.78, 2.61, 12.77], [3.78, 5.43, 12.77], [-3.78, 5.02, 13.52], [-1.26, 3.01, 13.52], [3.78, 5.69, 15.19], [-3.78, 2.34, 15.19], [-1.26, 2.75, 15.94], [-3.78, 5.29, 15.94], [-3.78, 2.61, 18.83], [3.78, 5.41, 18.83], [-3.78, 5.0, 19.57], [-1.26, 3.02, 19.57], [3.81, 5.66, 21.22], [-3.8, 2.37, 21.22], [-1.28, 2.72, 22.01], [-3.79, 5.27, 22.02], [1.64, 6.13, 38.13], [-4.07, 3.23, 36.63], [-1.7, 2.41, 34.29], [-2.36, 4.86, 32.8], [-4.05, 3.1, 30.54], [-1.68, 2.34, 29.05], [1.71, 5.8, 26.76], [-3.99, 2.86, 25.21], [-6.43, 3.99, 38.13], [-7.1, 6.45, 36.63], [-4.72, 5.62, 34.29], [-5.38, 8.07, 32.8], [-7.07, 6.31, 30.54], [-4.71, 5.55, 29.04], [-6.36, 3.64, 26.71], [-7.02, 6.1, 25.22], [-2.4, 5.06, 38.13], [-3.06, 7.52, 36.63], [-0.69, 6.69, 34.29], [-6.39, 3.79, 32.8], [-3.04, 7.38, 30.54], [-0.67, 6.62, 29.04], [-2.34, 4.71, 26.73], [-3.01, 7.17, 25.23], [0.63, 1.84, 38.13], [-0.04, 4.3, 36.63], [2.34, 3.48, 34.29], [1.68, 5.93, 32.8], [-0.01, 4.17, 30.54], [2.36, 3.41, 29.05], [0.7, 1.49, 26.74], [0.04, 3.97, 25.27], [-5.43, 8.27, 38.13], [4.0, 5.37, 36.63], [-3.71, 9.91, 34.29], [0.67, 1.65, 32.8], [4.02, 5.24, 30.54], [-3.7, 9.84, 29.04], [-5.36, 7.94, 26.72], [4.05, 5.05, 25.23]], "relaxed_positions_A": [[-3.78, 7.98, 6.67], [-1.26, 5.42, 6.67], [-8.82, 5.04, 7.43], [-1.26, 8.37, 7.43], [-1.26, 5.69, 9.09], [-3.79, 7.7, 9.1], [-1.26, 8.1, 9.85], [-8.83, 5.29, 9.85], [-3.78, 7.96, 12.77], [-1.26, 5.43, 12.77], [-8.83, 5.02, 13.52], [-1.26, 8.37, 13.52], [-1.26, 5.69, 15.19], [-3.78, 7.7, 15.19], [-1.26, 8.1, 15.94], [-8.83, 5.29, 15.94], [-3.79, 7.95, 18.85], [-1.26, 5.43, 18.88], [-8.83, 5.0, 19.59], [-1.27, 8.37, 19.58], [-1.26, 5.68, 21.31], [-3.78, 7.68, 21.26], [-1.26, 8.12, 22.01], [-8.85, 5.25, 22.01], [1.26, 2.63, 6.67], [-6.3, 5.42, 6.67], [1.27, 5.04, 7.43], [-6.3, 8.37, 7.43], [-6.31, 5.69, 9.09], [1.26, 2.35, 9.1], [-6.31, 8.1, 9.85], [1.26, 5.29, 9.85], [1.26, 2.61, 12.77], [-6.3, 5.43, 12.77], [1.26, 5.02, 13.52], [-6.3, 8.37, 13.52], [-6.3, 5.69, 15.19], [1.26, 2.34, 15.19], [-6.3, 8.1, 15.94], [1.26, 5.29, 15.94], [1.25, 2.59, 18.88], [-6.31, 5.42, 18.85], [1.26, 5.0, 19.6], [-6.31, 8.37, 19.61], [-6.32, 5.69, 21.25], [1.25, 2.33, 21.31], [-6.31, 8.08, 22.03], [1.29, 5.31, 22.01], [-3.78, 2.63, 6.67], [3.78, 5.42, 6.67], [-3.78, 5.04, 7.43], [-1.26, 3.02, 7.43], [3.78, 5.69, 9.09], [-3.79, 2.35, 9.1], [-1.26, 2.74, 9.85], [-3.78, 5.29, 9.85], [-3.78, 2.61, 12.77], [3.78, 5.43, 12.77], [-3.78, 5.02, 13.52], [-1.26, 3.01, 13.52], [3.78, 5.69, 15.19], [-3.78, 2.34, 15.19], [-1.26, 2.75, 15.94], [-3.78, 5.29, 15.94], [-3.78, 2.62, 18.83], [3.78, 5.4, 18.83], [-3.78, 5.01, 19.61], [-1.26, 3.02, 19.61], [3.8, 5.68, 21.23], [-3.8, 2.35, 21.23], [-1.29, 2.72, 22.01], [-3.79, 5.28, 22.03], [1.65, 6.14, 38.11], [-4.06, 3.25, 36.6], [-1.68, 2.42, 34.26], [-2.34, 4.87, 32.77], [-4.03, 3.11, 30.51], [-1.67, 2.36, 29.01], [1.72, 5.8, 26.74], [-3.99, 2.86, 25.17], [-6.42, 4.0, 38.11], [-7.08, 6.46, 36.6], [-4.71, 5.64, 34.26], [-5.37, 8.09, 32.77], [-7.06, 6.33, 30.51], [-4.7, 5.57, 29.01], [-6.35, 3.63, 26.69], [-7.0, 6.1, 25.18], [-2.38, 5.07, 38.11], [-3.05, 7.53, 36.6], [-0.67, 6.71, 34.26], [-6.38, 3.8, 32.77], [-3.02, 7.4, 30.51], [-0.67, 6.64, 29.01], [-2.33, 4.71, 26.7], [-3.0, 7.18, 25.18], [0.64, 1.86, 38.11], [-0.02, 4.32, 36.6], [2.36, 3.5, 34.26], [1.69, 5.95, 32.77], [0.01, 4.18, 30.51], [2.36, 3.42, 29.01], [0.72, 1.48, 26.7], [0.05, 3.97, 25.22], [-5.41, 8.29, 38.11], [4.01, 5.39, 36.6], [-3.7, 9.92, 34.26], [0.68, 1.66, 32.77], [4.04, 5.26, 30.51], [-3.69, 9.85, 29.01], [-5.36, 7.94, 26.7], [4.05, 5.05, 25.18]], "largest_force_eV_per_A": 0.035}, "run_times": ["structure search with the learned potential PET-MAD and D3 (112 atoms): 161 s on 16 vCPUs (AMD EPYC).", "r²SCAN+rVV10 potentials and edges of a bulk crystal in our DFT code (8 atoms): 4 s on 16 vCPUs (AMD EPYC).", "HSE06 band edges of a bulk crystal in our DFT code (8 atoms): 8 s on 16 vCPUs (AMD EPYC).", "r²SCAN+rVV10 relaxation of a slab in our DFT code, 3 runs (40 to 112 atoms): 24 to 211 s each on 16 vCPUs (AMD EPYC).", "r²SCAN+rVV10 single point of a slab in our DFT code, 3 runs (40 to 112 atoms): 42 to 324 s each on 16 vCPUs (AMD EPYC)."]}